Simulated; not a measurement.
{"material": "Pnma TiSi(001) on P6₃/mmc MoS₂(0001)", "family": "metals on semiconductors and insulators", "design": {"substrate": "MoS2", "film": "TiSi", "fit": 1}, "method": "One abrupt interface between two stoichiometric slabs in vacuum, at 0 K, with the film strained to the substrate. Indices are on the axes of each space group's standard setting. Each crystal was relaxed beforehand in r²SCAN+rVV10 in VASP. The learned potential PET-MAD ranked its faces and endings, and with D3 chose the arrangement, and but for magnetic metals and some other magnets set the film's thinning and inner displacements and each slab's far face, which DFT holds as they are. r²SCAN+rVV10 in our DFT code (PAW, 480 eV, dipole correction) relaxed up to 6 Å on each side of the interface, and the same atoms of each slab alone, for up to three pairs of endings. The values are those of the pair with the highest work of separation less the cost of its two cuts, which is the potential's less what the bare slabs gain in DFT. Band edges are those of the unstrained bulk crystals in HSE06, plus any spin–orbit shift from r²SCAN in VASP, lined up by the atoms' potentials in each slab's middle, and followed to the interface along any field there.", "check_against_measurements": {"summary": "The barriers were compared with published measurements on 249 pairs, whatever face was measured and with a pair's two barriers related by its measured gap, and were 0.45 eV off for electrons and 0.53 for holes (root mean square), with the largest misses on wide gaps. Their differences between two substrates under one metal beat predicting none, though for electrons only narrowly without the gaps of over 5 eV, but those between two metals on one substrate didn't: they were 0.44 eV off against 0.38, though 70% of those measured at 0.2 eV or more had the right sign. The works were compared with those of 62 pairs, mostly from liquid drops on ceramics or glass and then raised by 28% (the median by which the solid metals' calculated surface energies exceed their liquids' measured surface tensions), and were 0.76 J/m² too high on average, most of all on nitrides, SiC and diamond, and their differences were worse than predicting none (1.04 against 0.54 J/m²). The dipole is unchecked. Where two metals' barriers were calculated to differ by 0.65 eV or more, the measured difference was typically a third of that, so a ranking of metals is the calculation's, and may not hold in real contacts. The 25 electron barriers that were calculated at 0.6 eV or less, with 1.5 eV or more for holes, were 0.5 eV too low on average. About a fifth of the library was added after this comparison: most of its magnets, ordered alloys and semimetals, every crystal of over 24 atoms, and those with Pr, Nd or a noble gas. Eleven electron barriers with those metals, seven of them Cr's, were then 0.77 eV off, or 0.43 without Cr on BN, which was 2.2 eV too low. Three more were stopped unfinished.", "properties": {"electron barrier": {"bar": "missed, with an error in a change of substrate of 0.63 eV, against a bar of 0.40 and 1.31 for predicting no change", "least_change_taken_as_resolved": "0.65 eV"}, "hole barrier": {"bar": "missed, with an error in a change of substrate of 0.80 eV, against a bar of 0.40 and 1.71 for predicting no change", "least_change_taken_as_resolved": "0.8 eV"}}, "failed": {"a barrier's change between two metals on one substrate": "an error of 0.44 eV, against a bar of 0.40 and 0.38 for predicting no change", "work of separation": "an error in a change of 1.04 J/m², against a bar of 0.45 and 0.54 for predicting no change"}}, "known_limit": "Against measurements of liquid metals on crystals with a gap, this method's works of separation did worse than predicting no change. They are those of ideal, clean faces, and can be many times the measured ones, above all on diamond, SiC and nitrides.", "warnings": ["Nothing tests how far the two crystals would react in time, or whether this interface could be grown. Other faces, endings or oxygen contents can give very different values."], "substrate": {"formula": "MoS2", "space_group": "P6_3/mmc", "lattice_lengths_A": [3.175, 3.175, 12.402], "face": "(0001)", "cells_in_the_ending": 1, "outer_planes_before_relaxing": "S, Mo at 1.6 Å", "on_the_relaxed_bare_face": "each element's outermost atom lies at a depth of 0.0 Å for S and 1.6 Å for Mo", "hse06_gap_eV": 1.45, "r2scan_rvv10_gap_without_spin_orbit_coupling_eV": 1.01, "spin_orbit_coupling_included": true, "bare_ionisation_energy_eV": 5.73, "bare_electron_affinity_eV": 4.29}, "film": {"formula": "TiSi", "space_group": "Pnma", "lattice_lengths_A": [6.5, 3.627, 4.988], "face": "(001)", "cells_in_the_ending": 1, "outer_planes_before_relaxing": "TiSi, TiSi at 1.2 Å, TiSi at 2.5 Å", "on_the_relaxed_bare_face": "each element's outermost atom lies at a depth of 0.0 Å for Si and 0.1 Å for Ti", "note": "The lattice lengths are the unstrained crystal's, and the bare levels the strained film's.", "bare_work_function_eV": 3.95}, "fit": "3 cells of TiSi(001) on 8 of MoS₂(0001), with [100] along [11-20], in 69.8 Å² and 156 atoms; the film is strained by +1.1% and −2.3% in the plane and +0.3% along its normal", "values": {"electron_barrier_eV": 0.41, "hole_barrier_eV": 1.04, "work_of_separation_J_per_m2": 0.7, "shortest_distance_across_A": 2.6, "interface_dipole_eV": -0.75}, "standard_errors": {}, "definitions": {"electron_barrier_eV": "The substrate's conduction edge less the Fermi level.", "hole_barrier_eV": "The Fermi level less the substrate's valence edge.", "work_of_separation_J_per_m2": "The energy to part the interface into two relaxed slabs, with the film still strained.", "shortest_distance_across_A": "The shortest distance between an atom of the substrate and one of the film.", "interface_dipole_eV": "How far joining raises the film's levels against the substrate's, from where a common vacuum level puts them."}, "search": ["the learned potential PET-MAD, with D3's dispersion, relaxed 32 placings, and has a work of separation of 0.89 J/m² for this one", "MoS₂ ends, before relaxing and in one cell of its face, in S, Mo at 1.6 Å", "TiSi ends, before relaxing and in one cell of its face, in TiSi, TiSi at 1.2 Å, TiSi at 2.5 Å"], "other_endings": [], "bonding": "shortest distance across 2.60 Å (Ti–S, the film's atom first); contacts within 1.17 times their covalent radii and 0.7 Å of both atoms' shortest: Ti–S 4.3 per nm² at 2.60–2.63 Å", "structure": {"cell_A": [[6.35, 0.0, 0.0], [0.0, 10.998, 0.0], [0.0, 0.0, 50.4]], "symbols": "S Mo S S Mo S S Mo S S Mo S S Mo S S Mo S S Mo S S Mo S S Mo S S Mo S S Mo S S Mo S S Mo S S Mo S S Mo S S Mo S S Mo S S Mo S S Mo S S Mo S S Mo S S Mo S S Mo S S Mo S S Mo S S Mo S S Mo S S Mo S S Mo S S Mo S S Mo S S Mo S Ti Si Si Ti Ti Si Si Ti Ti Si Si Ti Ti Si Si Ti Ti Si Si Ti Ti Si Si Ti Ti Si Si Ti Ti Si Si Ti Ti Si Si Ti Ti Si Si Ti Ti Si Si Ti Ti Si Si Ti Ti Si Si Ti Ti Si Si Ti Ti Si Si Ti", "substrate_atoms": 96, "positions_from_the_learned_potential_A": [[1.59, 0.92, 7.65], [6.35, 1.83, 9.2], [1.59, 0.92, 10.76], [-0.0, 1.83, 13.81], [1.59, 0.92, 15.36], [-0.0, 1.83, 16.92], [1.59, 0.92, 20.01], [-0.0, 1.83, 21.57], [1.59, 0.92, 23.12], [6.34, 1.84, 26.07], [1.6, 0.94, 27.62], [6.34, 1.84, 29.14], [4.76, 0.92, 7.65], [3.17, 1.83, 9.2], [4.76, 0.92, 10.76], [3.17, 1.83, 13.81], [4.76, 0.92, 15.36], [3.17, 1.83, 16.92], [4.76, 0.92, 20.01], [3.17, 1.83, 21.57], [4.76, 0.92, 23.12], [3.18, 1.84, 26.06], [4.75, 0.9, 27.64], [3.17, 1.83, 29.21], [3.17, 3.67, 7.65], [1.59, 4.58, 9.2], [3.17, 3.67, 10.76], [1.59, 4.58, 13.81], [3.17, 3.67, 15.36], [1.59, 4.58, 16.92], [3.17, 3.67, 20.01], [1.59, 4.58, 21.57], [3.17, 3.67, 23.12], [1.6, 4.6, 26.1], [3.2, 3.66, 27.63], [1.61, 4.53, 29.23], [1.59, 6.42, 7.65], [6.35, 7.33, 9.2], [1.59, 6.42, 10.76], [-0.0, 7.33, 13.81], [1.59, 6.42, 15.36], [-0.0, 7.33, 16.92], [1.59, 6.42, 20.01], [-0.0, 7.33, 21.57], [1.59, 6.42, 23.12], [0.01, 7.33, 26.13], [1.6, 6.41, 27.7], [0.01, 7.35, 29.22], [6.35, 3.67, 7.65], [4.76, 4.58, 9.2], [6.35, 3.67, 10.76], [4.76, 4.58, 13.81], [6.35, 3.67, 15.36], [4.76, 4.58, 16.92], [6.35, 3.67, 20.01], [4.76, 4.58, 21.57], [6.35, 3.67, 23.12], [4.77, 4.61, 26.09], [6.34, 3.68, 27.65], [4.77, 4.57, 29.22], [4.76, 6.42, 7.65], [3.17, 7.33, 9.2], [4.76, 6.42, 10.76], [3.17, 7.33, 13.81], [4.76, 6.42, 15.36], [3.17, 7.33, 16.92], [4.76, 6.42, 20.01], [3.17, 7.33, 21.57], [4.76, 6.42, 23.12], [3.17, 7.33, 26.14], [4.75, 6.41, 27.7], [3.16, 7.35, 29.3], [3.17, 9.17, 7.65], [1.59, 10.08, 9.2], [3.17, 9.17, 10.76], [1.59, 10.08, 13.81], [3.17, 9.16, 15.36], [1.59, 10.08, 16.92], [3.17, 9.16, 20.01], [1.59, 10.08, 21.57], [3.17, 9.16, 23.12], [1.61, 10.08, 26.1], [3.19, 9.17, 27.69], [1.62, 10.15, 29.23], [6.35, 9.17, 7.65], [4.76, 10.08, 9.2], [6.35, 9.17, 10.76], [4.76, 10.08, 13.81], [-0.0, 9.16, 15.36], [4.76, 10.08, 16.92], [-0.0, 9.16, 20.01], [4.76, 10.08, 21.57], [-0.0, 9.16, 23.12], [4.77, 10.07, 26.1], [0.01, 9.19, 27.68], [4.78, 10.11, 29.23], [5.27, 3.67, 42.65], [3.6, 5.5, 42.75], [0.51, 5.5, 41.81], [2.3, 3.67, 41.59], [4.5, 5.5, 40.29], [6.29, 3.67, 40.26], [3.1, 3.67, 39.17], [1.32, 5.5, 39.13], [5.45, 3.67, 37.83], [3.66, 5.5, 37.76], [0.49, 5.5, 36.69], [2.28, 3.66, 36.61], [4.49, 5.49, 35.33], [6.27, 3.67, 35.28], [3.11, 3.66, 34.16], [1.36, 5.5, 34.21], [5.49, 3.66, 32.86], [3.69, 5.5, 32.68], [0.45, 5.5, 31.82], [2.16, 3.7, 31.62], [5.27, 7.34, 42.65], [3.6, 9.17, 42.75], [0.51, 9.17, 41.81], [2.3, 7.34, 41.59], [4.5, 9.17, 40.29], [6.29, 7.34, 40.26], [3.1, 7.33, 39.17], [1.32, 9.17, 39.13], [5.45, 7.34, 37.83], [3.66, 9.17, 37.76], [0.49, 9.17, 36.69], [2.28, 7.33, 36.62], [4.49, 9.17, 35.33], [6.27, 7.33, 35.29], [3.12, 7.33, 34.18], [1.37, 9.17, 34.23], [5.48, 7.33, 32.88], [3.69, 9.17, 32.68], [0.47, 9.16, 31.85], [2.18, 7.33, 31.69], [5.27, 0.01, 42.65], [3.6, 1.84, 42.75], [0.51, 1.84, 41.81], [2.3, 0.0, 41.59], [4.5, 1.83, 40.29], [6.29, 0.0, 40.26], [3.1, 0.0, 39.17], [1.32, 1.84, 39.13], [5.45, 0.01, 37.83], [3.66, 1.83, 37.76], [0.49, 1.83, 36.69], [2.28, 0.0, 36.61], [4.49, 1.84, 35.31], [6.27, 0.01, 35.28], [3.12, 0.01, 34.16], [1.33, 1.83, 34.16], [5.49, 0.01, 32.86], [3.69, 1.84, 32.66], [0.41, 1.84, 31.64], [2.14, 10.97, 31.64]], "relaxed_positions_A": [[1.59, 0.92, 7.65], [6.35, 1.83, 9.2], [1.59, 0.92, 10.76], [0.0, 1.83, 13.81], [1.59, 0.92, 15.36], [0.0, 1.83, 16.92], [1.59, 0.92, 20.01], [0.0, 1.83, 21.57], [1.59, 0.92, 23.12], [6.35, 1.86, 26.12], [1.6, 0.96, 27.68], [6.35, 1.85, 29.22], [4.76, 0.92, 7.65], [3.17, 1.83, 9.2], [4.76, 0.92, 10.76], [3.17, 1.83, 13.81], [4.76, 0.92, 15.36], [3.17, 1.83, 16.92], [4.76, 0.92, 20.01], [3.17, 1.83, 21.57], [4.76, 0.92, 23.12], [3.2, 1.85, 26.13], [4.78, 0.92, 27.69], [3.19, 1.84, 29.27], [3.17, 3.67, 7.65], [1.59, 4.58, 9.2], [3.17, 3.67, 10.76], [1.59, 4.58, 13.81], [3.17, 3.67, 15.36], [1.59, 4.58, 16.92], [3.17, 3.67, 20.01], [1.59, 4.58, 21.57], [3.17, 3.67, 23.12], [1.61, 4.62, 26.19], [3.22, 3.67, 27.7], [1.63, 4.51, 29.32], [1.59, 6.42, 7.65], [6.35, 7.33, 9.2], [1.59, 6.42, 10.76], [0.0, 7.33, 13.81], [1.59, 6.42, 15.36], [0.0, 7.33, 16.92], [1.59, 6.42, 20.01], [0.0, 7.33, 21.57], [1.59, 6.42, 23.12], [0.02, 7.34, 26.24], [1.6, 6.41, 27.8], [0.02, 7.36, 29.34], [6.35, 3.67, 7.65], [4.76, 4.58, 9.2], [6.35, 3.67, 10.76], [4.76, 4.58, 13.81], [6.35, 3.67, 15.36], [4.76, 4.58, 16.92], [6.35, 3.67, 20.01], [4.76, 4.58, 21.57], [6.35, 3.67, 23.12], [4.79, 4.64, 26.18], [6.36, 3.67, 27.71], [4.78, 4.55, 29.31], [4.76, 6.42, 7.65], [3.17, 7.33, 9.2], [4.76, 6.42, 10.76], [3.17, 7.33, 13.81], [4.76, 6.42, 15.36], [3.17, 7.33, 16.92], [4.76, 6.42, 20.01], [3.17, 7.33, 21.57], [4.76, 6.42, 23.12], [3.19, 7.34, 26.26], [4.78, 6.43, 27.81], [3.16, 7.36, 29.41], [3.17, 9.17, 7.65], [1.59, 10.08, 9.2], [3.17, 9.17, 10.76], [1.59, 10.08, 13.81], [3.17, 9.16, 15.36], [1.59, 10.08, 16.92], [3.17, 9.16, 20.01], [1.59, 10.08, 21.57], [3.17, 9.16, 23.12], [1.61, 10.07, 26.2], [3.2, 9.19, 27.78], [1.64, 10.18, 29.33], [6.35, 9.17, 7.65], [4.76, 10.08, 9.2], [6.35, 9.17, 10.76], [4.76, 10.08, 13.81], [0.0, 9.16, 15.36], [4.76, 10.08, 16.92], [0.0, 9.16, 20.01], [4.76, 10.08, 21.57], [0.0, 9.16, 23.12], [4.79, 10.05, 26.19], [0.02, 9.19, 27.78], [4.78, 10.13, 29.32], [5.26, 3.67, 42.8], [3.59, 5.5, 42.9], [0.5, 5.5, 41.95], [2.29, 3.67, 41.73], [4.49, 5.5, 40.44], [6.28, 3.67, 40.4], [3.09, 3.67, 39.32], [1.31, 5.5, 39.27], [5.44, 3.67, 37.98], [3.66, 5.5, 37.91], [0.48, 5.5, 36.84], [2.28, 3.67, 36.75], [4.48, 5.49, 35.45], [6.26, 3.66, 35.42], [3.1, 3.67, 34.28], [1.34, 5.5, 34.33], [5.49, 3.65, 33.01], [3.66, 5.5, 32.77], [0.41, 5.52, 31.94], [2.1, 3.72, 31.75], [5.26, 7.34, 42.8], [3.59, 9.17, 42.9], [0.5, 9.17, 41.95], [2.29, 7.34, 41.73], [4.49, 9.17, 40.44], [6.28, 7.34, 40.4], [3.09, 7.33, 39.32], [1.31, 9.17, 39.27], [5.44, 7.34, 37.98], [3.66, 9.17, 37.91], [0.48, 9.17, 36.84], [2.27, 7.33, 36.76], [4.48, 9.17, 35.45], [6.27, 7.33, 35.43], [3.12, 7.33, 34.3], [1.34, 9.17, 34.34], [5.47, 7.33, 33.04], [3.65, 9.17, 32.77], [0.42, 9.14, 31.95], [2.13, 7.33, 31.83], [5.26, 0.01, 42.8], [3.59, 1.84, 42.9], [0.5, 1.84, 41.95], [2.29, 0.0, 41.73], [4.49, 1.83, 40.44], [6.28, 0.0, 40.4], [3.09, 0.0, 39.32], [1.31, 1.84, 39.27], [5.44, 0.01, 37.98], [3.66, 1.83, 37.91], [0.48, 1.83, 36.84], [2.27, 0.0, 36.75], [4.47, 1.84, 35.43], [6.26, 0.0, 35.42], [3.1, 0.01, 34.28], [1.31, 1.84, 34.3], [5.48, 0.02, 33.0], [3.62, 1.84, 32.76], [0.44, 1.84, 31.79], [2.1, 10.95, 31.77]], "largest_force_eV_per_A": 0.148}, "run_times": ["structure search with the learned potential PET-MAD and D3 (156 atoms): 241 s on 16 vCPUs (AMD EPYC).", "r²SCAN+rVV10 potentials and edges of a bulk crystal in our DFT code (6 atoms): 5 s on 16 vCPUs (Intel Xeon).", "HSE06 band edges of a bulk crystal in our DFT code (6 atoms): 6 s on 16 vCPUs (AMD EPYC).", "r²SCAN+rVV10 relaxation of a slab in our DFT code, 3 runs (60 to 156 atoms): 76 to 1,353 s each on 16 vCPUs (Intel Xeon).", "r²SCAN+rVV10 single point of a slab in our DFT code (156 atoms): 235 s on 60 vCPUs (Intel Xeon).", "r²SCAN+rVV10 single point of a slab in our DFT code, 2 runs (60 to 96 atoms): 59 to 185 s each on 16 vCPUs (Intel Xeon)."]}